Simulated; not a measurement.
{"material": "Cmc2₁ Cs₂S₃(110) on P2₁/c Ba₃P₁₄(011)", "family": "junctions of semiconductors and insulators", "design": {"substrate": "Ba3P14", "film": "Cs2S3", "fit": 1}, "method": "One abrupt interface between two stoichiometric slabs in vacuum, at 0 K, with the film strained to the substrate. Indices are on the axes of each space group's standard setting. Each crystal was relaxed beforehand in r²SCAN+rVV10 in VASP. The learned potential PET-MAD ranked its faces and endings, and with D3 chose the arrangement, and but for magnetic metals and some other magnets set the film's thinning and inner displacements and each slab's far face, which DFT holds as they are. r²SCAN+rVV10 in our DFT code (PAW, 480 eV, dipole correction) relaxed up to 6 Å on each side of the interface, and the same atoms of each slab alone, for up to three pairs of endings. The values are those of the pair with the highest work of separation less the cost of its two cuts, which is the potential's less what the bare slabs gain in DFT. Band edges are those of the unstrained bulk crystals in HSE06, plus any spin–orbit shift from r²SCAN in VASP, lined up by the atoms' potentials in each slab's middle, and followed to the interface along any field there.", "check_against_measurements": {"summary": "The valence offsets were compared with published measurements on 103 pairs, whatever face was measured, and the conduction offsets on 40, many of them derived from measured gaps. They were 0.91 and 0.93 eV off (root mean square). Half of the valence offsets were within 0.38 eV, but 19 missed by over 1 eV, and the worst by 3.9 eV. Sorted afterwards, those with a face that is said to be made neutral by a partly filled plane, or with a warning of a field, did no better than predicting no change, and those with a gap of over 6 eV were about 1.2 eV off. The work and the dipole are unchecked. About a fifth of the library was added after this comparison: most of its magnets, ordered alloys and semimetals, every crystal of over 24 atoms, and those with Pr, Nd or a noble gas.", "properties": {"valence offset": {"bar": "missed, with a mean error in a change of 0.92 eV, against a bar of 0.35 and 1.76 for predicting no change", "least_change_taken_as_resolved": "0.95 eV"}, "conduction offset": {"bar": "missed, with a mean error in a change of 0.70 eV, against a bar of 0.35 and 1.42 for predicting no change", "least_change_taken_as_resolved": "0.95 eV"}}}, "warnings": ["Only those faces of Ba₃P₁₄ that have small cells were tried, so it may have one of lower energy.", "Nothing tests how far the two crystals would react in time, or whether this interface could be grown. Other faces, endings or oxygen contents can give very different values."], "caution": "Some of these results are doubtful; see the notes after them.", "substrate": {"formula": "Ba3P14", "space_group": "P2_1/c", "lattice_lengths_A": [6.536, 12.994, 11.892], "face": "(011)", "cells_in_the_ending": 1, "outer_planes_before_relaxing": "P, BaP at 1.2 Å, P at 1.5 Å, P at 2.0 Å (the cut goes through a plane of P₂, and leaves it partly filled, with P)", "on_the_relaxed_bare_face": "each element's outermost atom lies at a depth of 0.0 Å for P and 1.5 Å for Ba", "hse06_gap_eV": 2.43, "r2scan_rvv10_gap_without_spin_orbit_coupling_eV": 1.98, "spin_orbit_coupling_included": true, "bare_ionisation_energy_eV": 5.39, "bare_electron_affinity_eV": 2.96}, "film": {"formula": "Cs2S3", "space_group": "Cmc2_1", "lattice_lengths_A": [7.67, 10.953, 7.985], "face": "(110)", "cells_in_the_ending": 1, "outer_planes_before_relaxing": "CsS, S at 1.4 Å, Cs at 2.1 Å, S at 2.4 Å", "on_the_relaxed_bare_face": "each element's outermost atom lies at a depth of 0.0 Å for S and 0.0 Å for Cs", "note": "The lattice lengths are the unstrained crystal's, and the bare levels the strained film's.", "hse06_gap_eV": 2.42, "r2scan_rvv10_gap_without_spin_orbit_coupling_eV": 1.62, "spin_orbit_coupling_included": true, "bare_ionisation_energy_eV": 3.88, "bare_electron_affinity_eV": 1.47}, "fit": "2 cells of Cs₂S₃(110) on 1 of Ba₃P₁₄(011), with [1-10] along [100], in 107.1 Å² and 162 atoms; the film is strained by +2.6% and −2.2% in the plane and +0.3% along its normal", "values": {"valence_offset_eV": 0.5, "conduction_offset_eV": 0.49, "work_of_separation_J_per_m2": 0.38, "shortest_distance_across_A": 3.05, "interface_dipole_eV": -1.0, "alignment": "staggered (type II), with the lower conduction edge in Ba₃P₁₄ and the higher valence edge in Cs₂S₃"}, "standard_errors": {}, "definitions": {"valence_offset_eV": "The film's valence edge less the substrate's.", "conduction_offset_eV": "The film's conduction edge less the substrate's.", "work_of_separation_J_per_m2": "The energy to part the interface into two relaxed slabs, with the film still strained.", "shortest_distance_across_A": "The shortest distance between an atom of the substrate and one of the film.", "interface_dipole_eV": "How far joining raises the film's levels against the substrate's, from where a common vacuum level puts them."}, "search": ["the learned potential PET-MAD, with D3's dispersion, relaxed 32 placings, and has a work of separation of 0.38 J/m² for this one", "Ba₃P₁₄ ends, before relaxing and in one cell of its face, in P, BaP at 1.2 Å, P at 1.5 Å, P at 2.0 Å (the cut goes through a plane of P₂, and leaves it partly filled, with P)", "Cs₂S₃ ends, before relaxing and in one cell of its face, in CsS, S at 1.4 Å, Cs at 2.1 Å, S at 2.4 Å"], "other_endings": [], "bonding": "shortest distance across 3.05 Å (S–Ba, the film's atom first); contacts within 1.17 times their covalent radii and 0.7 Å of both atoms' shortest: S–Ba 2.8 per nm² at 3.05–3.46 Å, Cs–P 7.5 per nm² at 3.60–3.99 Å", "structure": {"cell_A": [[6.536, 0.0, 0.0], [-0.079, 16.387, 0.0], [0.0, 0.0, 57.6]], "symbols": "P P Ba P P P P P P P Ba P P P P P Ba Ba P P P P P Ba P P P P P P P P Ba P P Ba P P P P P P P Ba P P P P P P Ba Ba P P P P P Ba P P P P P P P P Ba P P Ba P P P P P P P P Ba P P P P P Ba Ba P P P P P Ba P P P P P P P Ba P P Cs S S Cs S S Cs S S Cs Cs S S Cs S S Cs S S Cs Cs S S Cs S S Cs S S Cs Cs S S Cs S S Cs S S Cs Cs S S Cs S S Cs S S Cs Cs S S Cs S S Cs S S Cs", "substrate_atoms": 102, "positions_from_the_learned_potential_A": [[4.07, 11.39, 6.73], [2.62, 12.72, 7.54], [1.8, 9.46, 8.2], [5.43, 11.33, 8.44], [5.77, 13.47, 8.82], [3.74, 14.06, 8.93], [0.5, 6.12, 9.27], [2.55, 6.59, 9.76], [4.07, 10.75, 10.08], [2.62, 12.31, 9.82], [1.18, 15.76, 10.2], [5.82, 7.81, 10.17], [5.3, 1.7, 10.64], [0.72, 9.05, 11.2], [6.01, 5.81, 11.23], [2.2, 7.53, 11.73], [3.24, 4.07, 11.75], [6.4, 12.14, 11.79], [4.1, 0.33, 11.87], [0.24, 2.2, 12.13], [5.55, 15.29, 12.51], [0.91, 6.11, 12.8], [0.51, 0.3, 13.38], [5.05, 8.33, 13.54], [3.47, 12.19, 13.54], [2.03, 13.77, 13.59], [3.75, 1.39, 13.76], [5.77, 1.99, 14.17], [2.46, 10.35, 14.3], [3.96, 5.45, 14.65], [0.44, 10.9, 14.77], [0.8, 13.01, 15.25], [4.48, 15.01, 15.5], [2.56, 6.71, 15.71], [3.74, 11.55, 15.72], [1.82, 3.24, 15.93], [5.5, 5.24, 16.18], [5.86, 7.36, 16.66], [2.34, 12.8, 16.78], [3.84, 7.9, 17.13], [0.53, 16.27, 17.26], [2.63, 0.47, 17.67], [4.27, 4.48, 17.83], [1.25, 9.93, 17.89], [2.83, 6.07, 17.89], [5.87, 1.56, 18.05], [5.33, 12.09, 18.59], [0.73, 2.91, 18.99], [6.06, 16.01, 19.23], [2.27, 1.48, 19.59], [3.15, 14.28, 19.67], [6.46, 6.08, 19.67], [4.11, 10.69, 19.76], [0.24, 12.55, 20.11], [5.65, 9.26, 20.35], [1.05, 0.08, 20.75], [0.51, 10.61, 21.29], [5.13, 2.24, 21.46], [3.55, 6.1, 21.46], [2.1, 7.69, 21.51], [3.75, 11.7, 21.68], [5.77, 12.29, 22.08], [2.54, 4.27, 22.22], [3.96, 15.75, 22.56], [0.52, 4.81, 22.68], [0.88, 6.93, 23.16], [4.56, 8.93, 23.42], [2.64, 0.62, 23.62], [3.82, 5.46, 23.64], [1.82, 13.54, 23.84], [5.5, 15.54, 24.1], [5.94, 1.27, 24.58], [2.42, 6.72, 24.7], [3.92, 1.82, 25.05], [0.61, 10.18, 25.18], [2.63, 10.78, 25.59], [4.27, 14.78, 25.75], [2.83, 16.37, 25.8], [1.33, 3.84, 25.81], [5.88, 11.84, 26.04], [5.48, 6.08, 26.52], [0.74, 13.21, 26.95], [6.16, 9.92, 27.23], [2.31, 11.8, 27.51], [3.16, 8.11, 27.54], [6.45, 16.38, 27.48], [4.21, 4.66, 27.62], [0.38, 6.42, 28.08], [5.72, 3.17, 28.13], [1.13, 10.38, 28.71], [0.6, 4.43, 29.17], [5.19, 12.53, 29.57], [3.66, 0.02, 29.18], [2.19, 1.59, 29.21], [3.86, 5.63, 29.57], [5.91, 6.12, 30.04], [2.57, 14.57, 29.94], [0.55, 15.12, 30.4], [0.99, 0.84, 30.91], [4.64, 2.69, 31.07], [3.81, 15.83, 31.38], [2.49, 0.65, 32.47], [1.2, 1.28, 50.87], [4.48, 0.2, 50.83], [5.57, 15.43, 49.57], [4.59, 11.52, 49.01], [1.31, 12.33, 48.63], [6.13, 0.18, 47.89], [2.76, 15.48, 47.75], [1.9, 11.19, 46.98], [3.24, 12.37, 45.89], [-0.04, 13.7, 45.58], [5.38, 1.41, 44.75], [2.11, 0.09, 44.44], [3.34, 15.31, 43.32], [2.43, 11.42, 42.66], [5.66, 12.41, 42.33], [3.99, 0.11, 41.7], [0.62, 15.52, 41.36], [6.23, 11.22, 40.71], [1.01, 12.37, 39.59], [4.26, 13.7, 39.28], [3.15, 1.41, 38.44], [6.29, 0.09, 38.17], [1.09, 15.22, 37.28], [0.38, 11.37, 36.22], [3.72, 12.32, 35.95], [1.82, 16.25, 35.63], [5.11, 15.56, 34.81], [4.08, 11.14, 34.26], [5.19, 12.27, 32.9], [1.9, 13.53, 33.31], [1.16, 9.47, 50.87], [4.44, 8.39, 50.83], [5.61, 7.23, 49.57], [4.62, 3.32, 49.01], [1.35, 4.14, 48.63], [6.09, 8.38, 47.89], [2.8, 7.28, 47.75], [1.94, 3.0, 46.98], [3.28, 4.18, 45.89], [-0.0, 5.51, 45.58], [5.34, 9.61, 44.75], [2.07, 8.28, 44.44], [3.38, 7.12, 43.32], [2.46, 3.23, 42.66], [5.7, 4.21, 42.33], [3.95, 8.3, 41.7], [0.66, 7.33, 41.36], [6.26, 3.02, 40.71], [1.05, 4.18, 39.59], [4.3, 5.51, 39.28], [3.11, 9.61, 38.44], [6.37, 8.3, 38.11], [1.18, 7.12, 37.02], [0.33, 3.15, 36.29], [3.5, 4.46, 36.14], [1.82, 8.28, 35.41], [5.08, 7.6, 34.94], [4.04, 3.36, 34.49], [5.42, 4.51, 33.41], [2.04, 5.69, 32.85]], "relaxed_positions_A": [[4.07, 11.39, 6.73], [2.62, 12.72, 7.54], [1.8, 9.46, 8.2], [5.43, 11.33, 8.44], [5.77, 13.47, 8.82], [3.74, 14.06, 8.93], [0.5, 6.12, 9.27], [2.55, 6.59, 9.76], [4.07, 10.75, 10.08], [2.62, 12.31, 9.82], [1.18, 15.76, 10.2], [5.82, 7.81, 10.17], [5.3, 1.7, 10.64], [0.72, 9.05, 11.2], [6.01, 5.81, 11.23], [2.2, 7.53, 11.73], [3.24, 4.07, 11.75], [6.4, 12.14, 11.79], [4.1, 0.33, 11.87], [0.24, 2.2, 12.13], [5.55, 15.29, 12.51], [0.91, 6.11, 12.8], [0.51, 0.3, 13.38], [5.05, 8.33, 13.54], [3.47, 12.19, 13.54], [2.03, 13.77, 13.59], [3.75, 1.39, 13.76], [5.77, 1.99, 14.17], [2.46, 10.35, 14.3], [3.96, 5.45, 14.65], [0.44, 10.9, 14.77], [0.8, 13.01, 15.25], [4.48, 15.01, 15.5], [2.56, 6.71, 15.71], [3.74, 11.55, 15.72], [1.82, 3.24, 15.93], [5.5, 5.24, 16.18], [5.86, 7.36, 16.66], [2.34, 12.8, 16.78], [3.84, 7.9, 17.13], [0.53, 16.27, 17.26], [2.63, 0.47, 17.67], [4.27, 4.48, 17.83], [1.25, 9.93, 17.89], [2.83, 6.07, 17.89], [5.87, 1.56, 18.05], [5.33, 12.09, 18.59], [0.73, 2.91, 18.99], [6.06, 16.01, 19.23], [2.27, 1.48, 19.59], [3.15, 14.28, 19.67], [6.46, 6.08, 19.67], [4.11, 10.69, 19.76], [0.24, 12.55, 20.11], [5.65, 9.26, 20.35], [1.05, 0.08, 20.75], [0.51, 10.61, 21.29], [5.13, 2.24, 21.46], [3.55, 6.1, 21.46], [2.1, 7.69, 21.51], [3.75, 11.7, 21.68], [5.77, 12.29, 22.08], [2.54, 4.27, 22.22], [3.96, 15.75, 22.56], [0.52, 4.81, 22.68], [0.88, 6.93, 23.16], [4.56, 8.93, 23.42], [2.64, 0.62, 23.62], [3.82, 5.46, 23.64], [1.82, 13.54, 23.84], [5.5, 15.54, 24.1], [5.94, 1.27, 24.58], [2.42, 6.72, 24.7], [3.92, 1.82, 25.05], [0.61, 10.18, 25.18], [2.63, 10.78, 25.59], [4.27, 14.78, 25.75], [2.83, 16.37, 25.8], [1.33, 3.84, 25.81], [5.88, 11.85, 26.05], [5.46, 6.06, 26.51], [0.73, 13.23, 26.94], [6.18, 9.93, 27.24], [2.32, 11.82, 27.5], [3.16, 8.11, 27.56], [6.44, 16.39, 27.52], [4.18, 4.66, 27.62], [0.34, 6.46, 28.08], [5.72, 3.18, 28.15], [1.15, 10.41, 28.71], [0.59, 4.47, 29.18], [5.18, 12.56, 29.59], [3.63, 0.03, 29.17], [2.17, 1.6, 29.22], [3.84, 5.63, 29.57], [5.88, 6.16, 30.05], [2.55, 14.58, 29.95], [0.54, 15.11, 30.42], [0.98, 0.85, 30.91], [4.63, 2.72, 31.1], [3.79, 15.83, 31.38], [2.49, 0.64, 32.47], [1.21, 1.28, 50.87], [4.5, 0.2, 50.83], [5.58, 15.43, 49.56], [4.6, 11.52, 49.01], [1.32, 12.34, 48.62], [6.14, 0.18, 47.88], [2.78, 15.48, 47.75], [1.91, 11.2, 46.97], [3.26, 12.37, 45.88], [-0.03, 13.71, 45.58], [5.4, 1.42, 44.74], [2.13, 0.09, 44.44], [3.36, 15.31, 43.31], [2.44, 11.42, 42.66], [5.68, 12.41, 42.33], [4.01, 0.11, 41.69], [0.63, 15.52, 41.36], [6.24, 11.22, 40.71], [1.02, 12.37, 39.58], [4.27, 13.71, 39.28], [3.16, 1.42, 38.44], [6.29, 0.08, 38.15], [1.1, 15.21, 37.26], [0.4, 11.36, 36.26], [3.74, 12.3, 35.92], [1.82, 16.25, 35.6], [5.12, 15.53, 34.85], [4.1, 11.13, 34.24], [5.15, 12.29, 32.84], [1.88, 13.52, 33.36], [1.18, 9.48, 50.87], [4.46, 8.4, 50.83], [5.62, 7.24, 49.56], [4.64, 3.33, 49.01], [1.36, 4.14, 48.62], [6.1, 8.38, 47.88], [2.82, 7.29, 47.75], [1.95, 3.0, 46.97], [3.3, 4.18, 45.88], [0.01, 5.51, 45.58], [5.36, 9.61, 44.74], [2.09, 8.29, 44.44], [3.4, 7.12, 43.31], [2.48, 3.23, 42.66], [5.72, 4.21, 42.33], [3.97, 8.31, 41.69], [0.67, 7.33, 41.36], [6.28, 3.03, 40.71], [1.06, 4.18, 39.58], [4.31, 5.51, 39.28], [3.12, 9.61, 38.44], [6.38, 8.29, 38.09], [1.19, 7.12, 37.0], [0.34, 3.13, 36.32], [3.52, 4.45, 36.1], [1.84, 8.3, 35.4], [5.1, 7.61, 34.95], [4.1, 3.35, 34.46], [5.48, 4.53, 33.4], [2.07, 5.72, 32.93]], "largest_force_eV_per_A": 0.055}, "notes_on_the_results": {"warnings": ["Ba₃P₁₄'s bare levels, and so the dipole, are those of its partly filled plane, and may be far from a real surface's. So may the line-up, where the crystals hardly bond."]}, "run_times": ["structure search with the learned potential PET-MAD and D3 (162 atoms): 384 s on 16 vCPUs (AMD EPYC).", "r²SCAN+rVV10 potentials and edges of a bulk crystal in our DFT code, 2 runs (10 to 34 atoms): 7 to 13 s each on 16 vCPUs (AMD EPYC).", "HSE06 band edges of a bulk crystal in our DFT code (34 atoms): 10 s on 60 vCPUs (AMD EPYC).", "HSE06 band edges of a bulk crystal in our DFT code (10 atoms): 14 s on 16 vCPUs (AMD EPYC).", "r²SCAN+rVV10 relaxation of a slab in our DFT code, 3 runs (60 to 162 atoms): 94 to 611 s each on 16 vCPUs (AMD EPYC, Intel Xeon).", "r²SCAN+rVV10 single point of a slab in our DFT code, 3 runs (60 to 162 atoms): 71 to 185 s each on 16 vCPUs (Intel Xeon)."]}